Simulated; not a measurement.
{"material": "amorphous Si₄₁Al₃₁Y₂₈ oxide", "family": "silicate, aluminate and oxynitride glasses", "design": {"Al": 31, "Mg": 0, "Sr": 0, "La": 0, "Y": 28, "Sc": 0, "Ta": 0, "Ti": 0, "nitrogen": 0}, "nominal_atomic_percent": {"Si": 15.16, "Al": 11.46, "Y": 10.35, "O": 63.03}, "method": "One small cell of this glass, which a learned potential quenched from the melt. r²SCAN in the DFT code relaxed the atoms without spin, in a cell whose volume the potential had set, and HSE06 was run on the result. A gap lies between a cell's highest filled and lowest empty levels at Γ, so tail and defect states count. The formation energy is from the elements' crystals and O₂ and N₂ molecules, with no correction. The quench is many orders of magnitude faster than any real melt's, and the glass has no hydrogen or pores, so a deposited film may be denser or lighter. This composition may crystallise or unmix when it is really melted.", "check_against_measurements": "None of these values has been checked against measurements.", "atoms_in_the_cell": {"Al": 9, "O": 51, "Si": 12, "Y": 9}, "shows_crystalline_order": false, "formation_energy_ev_per_atom": -3.248, "r2scan_gap_ev": 4.674, "hse06_gap_ev": 5.704, "relaxation": {"converged": true, "steps": 6, "energy_change_ev": -0.067, "largest_force_left_ev_per_angstrom": 0.052}, "structure_from_the_learned_potential": {"cubic_cell_side_angstrom": 10.286, "positions_angstrom": {"Al": [[5.212, 2.089, 8.507], [7.253, 3.35, 1.888], [3.686, 3.877, 6.363], [7.221, 0.088, 7.137], [2.443, 1.331, 7.391], [2.516, 3.453, 9.383], [3.071, 2.125, 4.237], [9.57, 7.2, 4.429], [4.139, 10.008, 6.403]], "O": [[6.909, 1.144, 8.589], [9.423, 1.137, 9.327], [8.042, 4.906, 1.649], [3.441, 8.7, 9.52], [1.542, 2.763, 3.49], [5.613, 3.828, 1.287], [6.257, 3.703, 8.579], [1.631, 1.877, 8.969], [10.179, 5.609, 7.248], [0.517, 1.902, 1.167], [5.378, 4.913, 6.249], [7.485, 6.118, 8.022], [1.55, 4.789, 8.984], [4.618, 8.841, 2.475], [3.771, 3.332, 8.14], [7.4, 8.835, 8.007], [3.481, 6.39, 3.563], [7.145, 7.437, 0.165], [5.885, 2.419, 6.464], [6.198, 7.018, 4.247], [1.247, 9.955, 0.099], [9.862, 5.299, 3.671], [8.786, 7.279, 2.774], [0.228, 6.013, 1.171], [4.155, 1.839, 2.544], [2.026, 7.104, 8.11], [1.031, 7.136, 4.751], [3.823, 3.768, 4.496], [2.368, 5.131, 6.386], [6.748, 3.146, 3.544], [8.47, 6.829, 5.774], [5.914, 9.82, 6.105], [3.08, 3.533, 0.717], [2.112, 10.092, 6.571], [1.762, 0.266, 2.904], [5.077, 6.459, 1.601], [7.435, 10.054, 3.485], [7.663, 2.098, 0.794], [4.723, 6.572, 8.52], [4.693, 1.633, 10.269], [9.533, 8.093, 9.376], [2.51, 2.464, 6.051], [7.728, 9.805, 0.197], [4.015, 8.255, 6.787], [9.732, 9.082, 4.592], [4.123, 0.814, 7.801], [2.517, 7.885, 1.629], [8.229, 0.683, 5.787], [3.908, 0.589, 4.797], [9.657, 1.217, 3.546], [8.015, 4.209, 6.489]], "Si": [[9.318, 5.794, 2.195], [7.902, 1.041, 9.927], [3.887, 7.344, 2.306], [6.481, 3.875, 6.953], [1.448, 5.625, 7.632], [8.61, 5.692, 6.939], [0.588, 1.08, 10.037], [0.75, 1.548, 2.748], [4.395, 2.728, 1.182], [8.784, 0.088, 4.358], [7.996, 8.446, 9.507], [3.601, 7.698, 8.288]], "Y": [[6.178, 7.37, 6.431], [1.088, 7.601, 10.243], [6.031, 1.278, 4.444], [6.783, 8.167, 2.371], [5.437, 5.091, 3.692], [1.727, 9.143, 4.697], [3.315, 10.014, 1.047], [6.11, 5.609, 9.892], [1.754, 5.133, 4.138]]}}, "structure_relaxed_by_dft": {"cubic_cell_side_angstrom": 10.286, "positions_angstrom": {"Al": [[5.21, 2.099, 8.521], [7.246, 3.359, 1.886], [3.688, 3.88, 6.375], [7.216, 0.107, 7.132], [2.453, 1.342, 7.406], [2.512, 3.473, 9.398], [3.088, 2.129, 4.258], [9.571, 7.169, 4.427], [4.15, 10.022, 6.404]], "O": [[6.922, 1.161, 8.591], [9.431, 1.132, 9.328], [7.989, 4.941, 1.659], [3.496, 8.74, 9.475], [1.561, 2.724, 3.489], [5.596, 3.828, 1.289], [6.259, 3.709, 8.573], [1.639, 1.882, 8.998], [10.185, 5.626, 7.251], [0.518, 1.886, 1.186], [5.395, 4.892, 6.249], [7.501, 6.149, 8.036], [1.566, 4.827, 8.994], [4.589, 8.829, 2.487], [3.761, 3.327, 8.155], [7.368, 8.86, 8.017], [3.46, 6.373, 3.534], [7.117, 7.462, 0.17], [5.92, 2.399, 6.459], [6.184, 7.026, 4.255], [1.239, 9.939, 0.091], [9.872, 5.284, 3.632], [8.773, 7.279, 2.782], [0.158, 6.021, 1.118], [4.153, 1.848, 2.549], [2.019, 7.131, 8.099], [1.027, 7.103, 4.765], [3.827, 3.776, 4.507], [2.376, 5.136, 6.39], [6.763, 3.147, 3.542], [8.452, 6.788, 5.757], [5.918, 9.824, 6.096], [3.067, 3.547, 0.74], [2.129, 10.108, 6.574], [1.75, 0.203, 2.901], [5.108, 6.466, 1.622], [7.451, 10.05, 3.492], [7.688, 2.113, 0.797], [4.709, 6.567, 8.509], [4.684, 1.64, 10.275], [9.496, 8.125, 9.377], [2.53, 2.466, 6.065], [7.719, 9.826, 0.208], [4.015, 8.257, 6.759], [9.747, 9.065, 4.585], [4.136, 0.831, 7.789], [2.531, 7.829, 1.558], [8.252, 0.666, 5.792], [3.924, 0.596, 4.803], [9.665, 1.207, 3.555], [8.025, 4.208, 6.504]], "Si": [[9.293, 5.8, 2.184], [7.906, 1.055, 9.93], [3.882, 7.329, 2.285], [6.494, 3.854, 6.95], [1.461, 5.644, 7.627], [8.606, 5.69, 6.95], [0.588, 1.072, 10.052], [0.77, 1.505, 2.762], [4.383, 2.725, 1.187], [8.8, 0.078, 4.368], [7.964, 8.472, 9.512], [3.602, 7.713, 8.264]], "Y": [[6.182, 7.366, 6.448], [1.039, 7.59, 10.213], [6.042, 1.278, 4.432], [6.774, 8.166, 2.384], [5.443, 5.089, 3.679], [1.733, 9.116, 4.714], [3.317, 9.986, 1.026], [6.112, 5.624, 9.898], [1.746, 5.117, 4.145]]}}, "run_times": ["a learned potential's quench at 7 K/ps in LAMMPS, 4 melts to a run, 4 runs (403 atoms): 3,562 to 3,605 s each on 4 vCPUs (AMD EPYC).", "a learned potential's quench of 6 small cells in LAMMPS (81 atoms): 175 s on 4 vCPUs (Intel Xeon).", "r²SCAN relaxation, 6 runs (79 to 81 atoms): 21 to 108 s each on 16 vCPUs (AMD EPYC, Intel Xeon).", "r²SCAN single point, 6 runs (79 to 81 atoms): 5 to 12 s each on 16 vCPUs (AMD EPYC).", "HSE06 single point, 6 runs (79 to 81 atoms): 11 to 25 s each on 16 vCPUs (AMD EPYC)."]}